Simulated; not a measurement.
{"reaction": "Ru(cymene) + SiH2Cl2 → Ru(SiH2Cl)(cymene)Cl", "what": "Oxidative addition in the gas: the metal inserts into the Si–Cl bond of SiH2Cl2.", "abbreviations": {"cymene": "p-cymene, C10H14"}, "about": "One reaction of two uncharged molecules in the gas. The first is a precursor for atomic layer or chemical vapour deposition, a fragment of one or the product of its earlier exchanges, and the other a co-reactant, etchant, by-product or radical that it may meet. Such reactions run where doses overlap, and are only analogues of those on a surface. The reaction was listed by rule, so the same pair may react faster in another way, and its molecules may never have been made. Each is taken as a monomer, though some, such as BH3 and many of Al's, dimerise. Formulas show which atoms are joined, and no multiple bonds.", "method": {"program": "PySCF 2.15.1, in Gaussian basis sets with density fitting. Elements beyond Kr have scalar-relativistic core potentials, and lighter ones no relativity.", "search": "The learned potential OrbMol-v2 searched each molecule's shapes, conformers and spins. It sought the path from random guesses with the bonds half made, and by drawing the free molecules together, and followed each saddle down on both sides. Isomers of one complex are taken to interconvert freely.", "structures": "The lowest few forms of each molecule and the lowest path's saddles were relaxed in ωB97X-D3(BJ), in def2-TZVP with def2-SVP on C and H. So were that path's intermediates, and the reactants' complex and the deepest one where the potential binds them by over 34 kJ/mol, in one whole spin. That functional also gave the harmonic vibrations (by finite differences), the dipoles, the Mayer bond orders and the Hirshfeld charges, whose free atoms are spherical, spin-restricted Hartree–Fock ones. A structure that is marked as repeated is ωB97X-V's instead, as are its vibrations.", "energies": "Single points on those structures in def2-TZVPD, with no counterpoise correction. ωB97M-V is the main method, and each molecule has the spin that is lowest in it. Open shells are unrestricted, and so is a singlet saddle, pair's complex or molecule with a partly filled d shell, where ωB97X-D3(BJ) finds that lower. Those states were tested for stability only in that functional, from which the others start. The d⁰ molecules of Cr, Ru and Os were tested too, unless a doubt says otherwise, but are taken as open shells only where all four functionals prefer that by 8 kJ/mol or more, since exact exchange favours it. Other singlet molecules are restricted and untested. r²SCAN has no exact exchange, and usually puts barriers too low. Spin–orbit coupling is left out, but for the levels of free O, OH and halogen atoms, which are from separate first-order PBE0 runs in our DFT code.", "thermal_terms": "Ideal gases at 1 bar, of rigid rotors with unscaled harmonic vibrations, each in one conformer. The entropy of modes under about 100 cm⁻¹ is damped by Grimme's formula. All the methods share these terms.", "rates": "Transition-state theory from the free reactants over each saddle, with Eckart's tunnelling. That is in series with their meeting, as hard spheres 5 Å across, and with the products' parting, by detailed balance with such a meeting (or for a single product, with its falling apart at kT/h). They're forward rates, in the limit of high pressure, with any complex in a steady state. An error of 10 kJ/mol changes one eightfold at 300 °C. The shared entropies' error can be tenfold too, and isn't in the spread."}, "known_errors": ["Against measurements on small molecules, ωB97M-V missed three of our five marks. Its reaction enthalpies are off by 7 kJ/mol on average (8%) in 27 cases with no transition metal, which passed, and by 20 (24%) in 14 with one, which missed. Its 16 rates of abstraction are off threefold on average, which passed. Its 12 other rates are off twentyfold, and their changes between like cases by 106%, which missed. The worst are its only two of transition metals: Ti(NMe2)4 with NH3 is ten million times too slow, for no known reason, and Fe(CO)4 with H2, which changes spin, 20,000 times too fast. Its 20 activation energies are off by 7 kJ/mol (42%), which missed. In that order CCSD(T), which lacks that Ti case, is off by 6%, 16%, elevenfold, eightfold and 21%. Four more cases have no calculated rate. Nearly all the rates are of silanes and germanes, and none is of Mo, W, Ru, Rh or Ir, nor of an exchange between centres, a silylation, an addition to an oxo or a transfer of O.", "In 47 random cases with a rate, most of them small, a separate search from other random starts gave one over ten times higher in 1 (2%), by 300,000 times, and over ten times lower in 2.", "DFT refines only the potential's lowest saddle for a stage, unless that fails. "], "molecules": {"Ru(cymene)": {"repeated": "So it was repeated in ωB97X-V, which gave any structure and vibrations here. ", "spin": "triplet", "other_spins_over_it_kJ_mol": {"singlet, as one determinant that mixes spins (⟨S²⟩ is 1.01 in ωB97M-V), so the pure spin's gap can be twice this": {"ωB97M-V": 33.0, "PW6B95-D3(BJ)": 28.9, "PBE0-D3(BJ)": 31.7, "r²SCAN-D4": 36.2}}, "charges_e": ["Ru +0.19"], "dipole_D": 0.45, "symmetry_number": 1}, "SiH2Cl2": {"spin": "singlet", "reacting_bonds": ["Si–Cl 2.04 Å, order 1.18"], "charges_e": ["Si +0.35"], "dipole_D": 1.23, "symmetry_number": 2}, "Ru(SiH2Cl)(cymene)Cl": {"spin": "singlet", "reacting_bonds": ["Ru–Si 2.35 Å, order 0.90", "Ru–Cl 2.28 Å, order 0.91"], "charges_e": ["Ru +0.29"], "dipole_D": 6.89, "symmetry_number": 1}}, "the_parted_bond_in_the_product": "Si–Cl 3.08 Å, order 0.05", "reaction_enthalpy_at_298_K_kJ_mol": {"ωB97M-V": -214.2, "PW6B95-D3(BJ)": -220.7, "PBE0-D3(BJ)": -224.6, "r²SCAN-D4": -245.2, "range": "31.0 kJ/mol, 14% of their mean size", "signs": "agree"}, "of_which_zero_point_kJ_mol": 8.1, "reaction_entropy_at_298_K_J_mol_K": -185.7, "ωB97M-V_reaction_free_energy_at_1_bar_kJ_mol": {"100 °C": -143.8, "200 °C": -123.9, "300 °C": -104.0, "400 °C": -84.0}, "paths": [{"whole_spin": "singlet", "tries": 76, "path": "The lowest found, which DFT didn't confirm whole, so it has no rate. A lower one may exist.", "stages": [{"no_way_in": "The potential has a fall into the product, but in ωB97X-D3(BJ) that starts 81 kJ/mol above the free reactants in their lowest states, so it says nothing of their barrier."}]}, {"whole_spin": "triplet", "tries": 88, "path": "The lowest found. A lower one may exist.", "stages": [{"no_barrier": "On the potential the free reactants can fall together into the product with no barrier. ωB97X-D3(BJ) single points at 25 places on that approach, from -14 to -178 kJ/mol over those molecules in their lowest spins, show none over 4 kJ/mol, though one between two of them wouldn't show, and that functional and basis tend to bind more than ωB97M-V does."}]}], "rates": {"whole_spin": "triplet", "no_saddle": "The methods enter only by the reaction's free energy, so their agreement says nothing of the rate's error.", "°C": [100, 200, 300, 400], "log10_rate_constant_cm3_per_molecule_and_s": {"hard spheres": [-9.6, -9.5, -9.5, -9.5]}, "ωB97M-V_log10_chance_per_collision": [0.0, 0.0, 0.0, 0.0], "ωB97M-V_limited_at_300_°C_by": "the reactants' meeting, so this is only a ceiling, and the need to line up can make the real rate far lower"}, "doubts": ["A single product has to lose its energy in collisions, so at a reactor's low pressure the rate can be far lower, or the product may fall apart in another way.", "Some of these results are doubtful; see the notes after them."], "notes_on_the_results": {"doubts": ["The rate is the triplet path's, which the products in their lowest spins can reach only by a change of spin. That crossing wasn't calculated, and can make it far slower, unless they can first form in that spin at little cost."]}, "run_times": ["search over shapes, conformers and spins, with the learned potential OrbMol-v2, 2 runs (25 to 30 atoms): 145 to 196 s each on 16 vCPUs (AMD EPYC).", "ωB97X-D3(BJ) relaxations and vibrations, and single points in four functionals, in PySCF, 3 runs (25 to 30 atoms): 4,987 to 8,990 s each on 16 vCPUs (AMD EPYC, Intel Xeon).", "search over shapes, conformers and spins, with the learned potential OrbMol-v2 (5 atoms): 13 s on 4 vCPUs (Intel Xeon).", "ωB97X-D3(BJ) relaxations and vibrations, and single points in four functionals, in PySCF (5 atoms): 66 s on 4 vCPUs (AMD EPYC).", "search for a reaction's path, with the learned potential OrbMol-v2, 2 runs (30 atoms): 760 to 914 s each on 16 vCPUs (AMD EPYC, Intel Xeon).", "ωB97X-D3(BJ) single points along a path, in PySCF, 2 runs (30 atoms): 2,304 to 4,962 s each on 16 vCPUs (AMD EPYC).", "ωB97X-D3(BJ) relaxation of a complex, its vibrations, and single points in four functionals, in PySCF (30 atoms): 8,233 s on 16 vCPUs (AMD EPYC).", "ωB97X-V relaxation of a complex, its vibrations, and single points in four functionals, in PySCF (30 atoms): 10,580 s on 32 vCPUs (AMD EPYC).", "ωB97X-V relaxations and vibrations, and single points in four functionals, in PySCF (25 atoms): 3,333 s on 32 vCPUs (Intel Xeon)."]}